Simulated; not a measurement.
{"material": "Fd-3m LaNi₂(100) on P-3m1 SrZn₂As₂(0001)", "family": "metals on semiconductors and insulators", "design": {"substrate": "SrZn2As2", "film": "LaNi2", "fit": 1}, "method": "One abrupt interface between two stoichiometric slabs in vacuum, at 0 K, with the film strained to the substrate. Each crystal was relaxed beforehand in r²SCAN+rVV10 in VASP. The learned potential PET-MAD ranked its faces and endings, and with D3 chose the arrangement, and but for a ferromagnet set the film's thinning and inner displacements and each slab's far face, which DFT holds as they are. r²SCAN+rVV10 in our DFT code (PAW, 480 eV, dipole correction) relaxed up to 6 Å on each side of the interface, and the same atoms of each slab alone, for up to three pairs of endings. The values are those of the pair with the highest work of separation less what its two cuts cost in the potential. Band edges are those of the unstrained bulk crystals in HSE06, plus any spin–orbit shift from r²SCAN in VASP, lined up by the atoms' potentials in each slab's middle, and followed to the interface along any field there.", "check_against_measurements": {"summary": "The barriers were compared with published measurements on 249 pairs, whatever face was measured and with a pair's two barriers related by its measured gap, and were 0.45 eV off for electrons and 0.53 for holes (root mean square), with the largest misses on wide gaps. Their differences between two substrates under one metal beat predicting none, though for electrons only narrowly without the gaps of over 5 eV, but those between two metals on one substrate didn't: they were 0.44 eV off against 0.38, though 70% of those measured at 0.2 eV or more had the right sign. The works were compared with those of 62 pairs, mostly from liquid drops on ceramics or glass and then raised by 28% (the median by which the solid metals' calculated surface energies exceed their liquids' measured surface tensions), and were 0.76 J/m² too high on average, most of all on nitrides, SiC and diamond, and their differences were worse than predicting none (1.04 against 0.54 J/m²). The dipole is unchecked. Where two metals' barriers were calculated to differ by 0.65 eV or more, the measured difference was typically a third of that, so a ranking of metals is the calculation's, and may not hold in real contacts. The 25 electron barriers that were calculated at 0.6 eV or less, with 1.5 eV or more for holes, were 0.5 eV too low on average. About a fifth of the library was added after this comparison: most of its magnets, ordered alloys and semimetals, every crystal of over 24 atoms, and those with Pr, Nd or a noble gas. Eleven electron barriers with those metals, seven of them Cr's, were then 0.77 eV off, or 0.43 without Cr on BN, which was 2.2 eV too low. Three more were stopped unfinished.", "properties": {"electron barrier": {"bar": "missed, with an error in a change of substrate of 0.63 eV, against a bar of 0.40 and 1.31 for predicting no change", "least_change_taken_as_resolved": "0.65 eV"}, "hole barrier": {"bar": "missed, with an error in a change of substrate of 0.80 eV, against a bar of 0.40 and 1.71 for predicting no change", "least_change_taken_as_resolved": "0.8 eV"}}, "failed": {"a barrier's change between two metals on one substrate": "an error of 0.44 eV, against a bar of 0.40 and 0.38 for predicting no change", "work of separation": "an error in a change of 1.04 J/m², against a bar of 0.45 and 0.54 for predicting no change"}}, "known_limit": "Against measurements of liquid metals on crystals with a gap, this method's works of separation did worse than predicting no change. They are those of ideal, clean faces, and can be many times the measured ones, above all on diamond, SiC and nitrides. Where a line on other endings gives only their values, their warnings weren't printed. Such an ending may have a field, charge in its bands, next to no gap or rearranged atoms, as about half of those in a test of junctions did.", "warnings": ["Nothing tests whether the two crystals would react, or whether this interface could be grown. Other faces, endings or oxygen contents can give very different values."], "caution": "Some of these results are doubtful; see the notes after them.", "substrate": {"formula": "SrZn2As2", "space_group": "P-3m1", "lattice_lengths_A": [4.202, 4.202, 7.247], "face": "(0001)", "cells_in_the_ending": 1, "outer_planes_before_relaxing": "Zn, As at 0.7 Å, Sr at 2.7 Å", "hse06_gap_eV": 1.09, "spin_orbit_coupling_included": true, "bare_ionisation_energy_eV": 4.71, "bare_electron_affinity_eV": 3.62}, "film": {"formula": "LaNi2", "space_group": "Fd-3m", "lattice_lengths_A": [7.277, 7.277, 7.277], "face": "(100)", "cells_in_the_ending": 1, "outer_planes_before_relaxing": "La, Ni₂ at 0.9 Å, La at 1.8 Å, Ni₂ at 2.7 Å", "bare_work_function_eV": 2.58}, "fit": "3 cells of LaNi₂(100) on 5 of SrZn₂As₂(0001), with [001] along [1-100], in 76.5 Å² and 163 atoms; the film is strained by +0.0% and −3.8% in the plane and +2.8% along its normal", "values": {"electron_barrier_eV": 0.7, "hole_barrier_eV": 0.39, "work_of_separation_J_per_m2": 2.05, "shortest_distance_across_A": 2.41, "interface_dipole_eV": -1.74}, "standard_errors": {}, "definitions": {"electron_barrier_eV": "The substrate's conduction edge less the Fermi level.", "hole_barrier_eV": "The Fermi level less the substrate's valence edge.", "work_of_separation_J_per_m2": "The energy to part the interface into two relaxed slabs, with the film still strained.", "shortest_distance_across_A": "The shortest distance between an atom of the substrate and one of the film.", "interface_dipole_eV": "How far joining raises the film's levels against the substrate's, from where a common vacuum level puts them."}, "search": ["the learned potential PET-MAD, with D3's dispersion, relaxed 32 placings of 3 pairs of endings, and has a work of separation of 2.13 J/m² for this one", "SrZn₂As₂ ends, before relaxing and in one cell of its face, in Zn, As at 0.7 Å, Sr at 2.7 Å", "LaNi₂ ends, before relaxing and in one cell of its face, in La, Ni₂ at 0.9 Å, La at 1.8 Å, Ni₂ at 2.7 Å"], "other_endings": ["in the same DFT with LaNi₂ ending in La, Ni at 0.9 Å, Ni₂ at 2.7 Å, which ranks 0.15 J/m² behind: electron barrier 0.64 eV, hole barrier 0.45 eV, dipole −1.44 eV and work of separation 2.05 J/m²", "in the same DFT with LaNi₂ ending in Ni₂, La at 0.9 Å, Ni₂ at 1.8 Å, La at 2.7 Å, which ranks 0.20 J/m² behind: electron barrier 0.54 eV, hole barrier 0.55 eV, dipole −0.75 eV and work of separation 1.94 J/m²"], "bonding": "shortest distance across 2.41 Å (Ni–Zn, the film's atom first); contacts within 1.17 times their covalent radii and 0.7 Å of both atoms' shortest: Ni–Zn 10.5 per nm² at 2.41–2.71 Å, La–As 13.1 per nm² at 2.91–3.62 Å, La–Zn 6.5 per nm² at 3.01–3.31 Å", "structure": {"cell_A": [[0.0, 7.278, 0.0], [-10.506, -3.639, 0.0], [0.0, 0.0, 53.76]], "symbols": "Zn As Sr As Zn Zn As Sr As Zn Zn As Sr As Zn Zn As Sr As Zn Zn As Sr As Zn Zn As Sr As Zn Zn As Sr As Zn Zn As Sr As Zn Zn As Sr As Zn Zn As Sr As Zn Zn As Sr As Zn Zn As Sr As Zn Zn As Sr As Zn Zn As Sr As Zn Zn As Sr As Zn Zn As Sr As Zn Zn As Sr As Zn Zn As Sr As Zn Zn As Sr As Zn Zn As Sr As Zn Ni Ni La Ni Ni La Ni Ni La Ni Ni La Ni Ni La Ni Ni La Ni Ni La Ni Ni La Ni Ni La Ni Ni La Ni Ni La Ni Ni La Ni Ni La Ni Ni La Ni Ni La Ni Ni La Ni Ni La Ni Ni La Ni Ni La Ni Ni La Ni Ni La", "substrate_atoms": 100, "positions_from_the_learned_potential_A": [[-6.3, 1.21, 6.68], [-8.41, 2.43, 7.03], [-8.4, 0.0, 9.13], [-6.3, 1.21, 11.1], [-8.4, 2.43, 11.82], [-6.3, 1.21, 13.69], [-8.4, 2.43, 14.41], [-8.4, 0.0, 16.38], [-6.3, 1.21, 18.35], [-8.4, 2.43, 19.07], [-6.3, 1.21, 20.94], [-8.4, 2.43, 21.66], [-8.4, 0.0, 23.63], [-6.3, 1.21, 25.6], [-8.4, 2.43, 26.32], [-6.3, 1.21, 28.19], [-8.39, 2.43, 28.9], [-8.41, 0.04, 30.88], [-6.29, 1.22, 33.16], [-9.32, 3.14, 34.36], [-2.1, 1.21, 6.68], [-4.21, 2.43, 7.03], [-4.2, 0.0, 9.13], [-2.1, 1.21, 11.1], [-4.2, 2.43, 11.82], [-2.1, 1.21, 13.69], [-4.2, 2.43, 14.41], [-4.2, 0.0, 16.38], [-2.1, 1.21, 18.35], [-4.2, 2.43, 19.07], [-2.1, 1.21, 20.94], [-4.2, 2.43, 21.66], [-4.2, 0.0, 23.63], [-2.1, 1.21, 25.6], [-4.2, 2.43, 26.32], [-2.1, 1.21, 28.19], [-4.19, 2.41, 28.92], [-4.28, -0.06, 30.98], [-2.19, 1.29, 32.58], [-3.95, 1.72, 34.39], [-4.2, 4.85, 6.68], [-6.31, -1.21, 7.03], [-6.3, 3.64, 9.13], [-4.2, 4.85, 11.1], [-6.3, -1.21, 11.82], [-4.2, 4.85, 13.69], [-6.3, -1.21, 14.41], [-6.3, 3.64, 16.38], [-4.2, 4.85, 18.35], [-6.3, -1.21, 19.07], [-4.2, 4.85, 20.94], [-6.3, -1.21, 21.66], [-6.3, 3.64, 23.63], [-4.2, 4.85, 25.6], [-6.3, -1.21, 26.32], [-4.2, 4.85, 28.19], [-6.31, -1.22, 28.93], [-6.25, 3.59, 30.81], [-3.91, 4.85, 33.14], [-5.14, -0.58, 34.46], [-8.41, -2.43, 6.68], [-0.0, 2.43, 7.03], [-10.51, -3.64, 9.13], [-8.4, -2.43, 11.1], [-10.51, -1.21, 11.82], [-8.4, -2.43, 13.69], [-10.51, -1.21, 14.41], [0.0, 0.0, 16.38], [-8.4, -2.43, 18.35], [-10.51, -1.21, 19.07], [-8.4, -2.43, 20.94], [-10.51, -1.21, 21.66], [0.0, 0.0, 23.63], [-8.4, -2.43, 25.6], [-10.51, -1.21, 26.32], [-8.4, -2.43, 28.19], [-10.5, -1.21, 28.9], [-0.03, 7.22, 30.8], [-8.41, -2.42, 32.63], [-0.08, 1.65, 33.64], [-0.0, 4.85, 6.68], [-2.1, 6.06, 7.03], [-2.1, 3.64, 9.13], [-0.0, 4.85, 11.1], [-2.1, 6.07, 11.82], [-0.0, 4.85, 13.69], [-2.1, 6.07, 14.41], [-2.1, 3.64, 16.38], [-0.0, 4.85, 18.35], [-2.1, 6.07, 19.07], [-0.0, 4.85, 20.94], [-2.1, 6.07, 21.66], [-2.1, 3.64, 23.63], [-0.0, 4.85, 25.6], [-2.1, 6.07, 26.32], [-0.0, 4.85, 28.19], [-2.13, 6.08, 28.89], [-2.08, 3.72, 30.85], [-10.49, 1.18, 32.93], [-1.8, 3.28, 34.38], [-5.98, 2.05, 47.08], [-7.72, 0.2, 47.08], [-8.6, 2.96, 47.08], [-0.66, 5.64, 45.49], [-9.53, 0.26, 45.49], [-6.85, 1.13, 44.7], [-9.46, 2.05, 43.72], [-7.75, 3.84, 43.72], [-8.6, -0.69, 42.81], [-7.72, 2.04, 41.87], [-9.48, 3.86, 41.86], [-10.35, 1.13, 40.93], [-5.98, 2.01, 40.02], [-7.71, 0.22, 39.99], [-8.58, 2.87, 39.04], [-0.8, 5.7, 38.16], [-9.41, 0.22, 38.14], [-6.36, 1.35, 36.84], [-9.51, 2.03, 36.49], [-7.83, 3.9, 36.53], [-8.61, -0.04, 34.91], [-2.47, 5.69, 47.08], [-4.22, 3.84, 47.08], [-5.09, -0.68, 47.08], [-7.67, -1.64, 45.49], [-6.03, 3.9, 45.49], [-3.35, 4.77, 44.7], [-5.95, -1.59, 43.72], [-4.25, 0.2, 43.72], [-5.1, 2.95, 42.81], [-4.22, 5.68, 41.87], [-5.98, 0.22, 41.86], [-6.85, 4.77, 40.93], [-2.48, 5.66, 40.0], [-4.21, 3.87, 40.01], [-5.07, -0.76, 39.05], [-7.81, -1.54, 38.2], [-5.97, 3.84, 38.22], [-3.63, 4.47, 36.79], [-6.17, -1.55, 36.49], [-4.03, 0.15, 36.47], [-6.37, 3.93, 34.47], [-9.48, -1.59, 47.08], [-0.71, 0.2, 47.08], [-1.59, 2.96, 47.08], [-4.17, 2.0, 45.49], [-2.52, 0.26, 45.49], [-10.35, -2.51, 44.7], [-2.45, 2.05, 43.72], [-0.75, 3.84, 43.72], [-1.6, 6.58, 42.81], [-0.72, 2.04, 41.87], [-2.48, 3.86, 41.86], [-3.35, 1.13, 40.93], [-9.5, -1.61, 40.01], [-0.69, 0.22, 40.02], [-1.57, 3.0, 39.05], [-4.19, 2.02, 38.31], [-2.41, 0.18, 38.22], [-10.42, -2.49, 37.01], [-2.54, 2.0, 36.44], [-0.77, 3.95, 36.49], [-1.88, 6.47, 34.69]], "relaxed_positions_A": [[-6.3, 1.21, 6.68], [-8.41, 2.43, 7.03], [-8.4, 0.0, 9.13], [-6.3, 1.21, 11.1], [-8.4, 2.43, 11.82], [-6.3, 1.21, 13.69], [-8.4, 2.43, 14.41], [-8.4, 0.0, 16.38], [-6.3, 1.21, 18.35], [-8.4, 2.43, 19.07], [-6.3, 1.21, 20.94], [-8.4, 2.43, 21.66], [-8.4, 0.0, 23.63], [-6.3, 1.21, 25.6], [-8.4, 2.43, 26.32], [-6.3, 1.21, 28.19], [-8.39, 2.42, 28.9], [-8.41, 0.01, 30.88], [-6.36, 1.23, 33.18], [-9.26, 3.08, 34.41], [-2.1, 1.21, 6.68], [-4.21, 2.43, 7.03], [-4.2, 0.0, 9.13], [-2.1, 1.21, 11.1], [-4.2, 2.43, 11.82], [-2.1, 1.21, 13.69], [-4.2, 2.43, 14.41], [-4.2, 0.0, 16.38], [-2.1, 1.21, 18.35], [-4.2, 2.43, 19.07], [-2.1, 1.21, 20.94], [-4.2, 2.43, 21.66], [-4.2, 0.0, 23.63], [-2.1, 1.21, 25.6], [-4.2, 2.43, 26.32], [-2.1, 1.21, 28.19], [-4.19, 2.41, 28.9], [-4.29, -0.02, 30.96], [-2.19, 1.3, 32.58], [-3.91, 1.69, 34.39], [-4.2, 4.85, 6.68], [-6.31, -1.21, 7.03], [-6.3, 3.64, 9.13], [-4.2, 4.85, 11.1], [-6.3, -1.21, 11.82], [-4.2, 4.85, 13.69], [-6.3, -1.21, 14.41], [-6.3, 3.64, 16.38], [-4.2, 4.85, 18.35], [-6.3, -1.21, 19.07], [-4.2, 4.85, 20.94], [-6.3, -1.21, 21.66], [-6.3, 3.64, 23.63], [-4.2, 4.85, 25.6], [-6.3, -1.21, 26.32], [-4.2, 4.85, 28.19], [-6.31, -1.22, 28.91], [-6.23, 3.59, 30.82], [-3.96, 4.92, 33.04], [-5.15, -0.55, 34.46], [-8.41, -2.43, 6.68], [-0.0, 2.43, 7.03], [-10.51, -3.64, 9.13], [-8.4, -2.43, 11.1], [-10.51, -1.21, 11.82], [-8.4, -2.43, 13.69], [-10.51, -1.21, 14.41], [0.0, 0.0, 16.38], [-8.4, -2.43, 18.35], [-10.51, -1.21, 19.07], [-8.4, -2.43, 20.94], [-10.51, -1.21, 21.66], [0.0, 0.0, 23.63], [-8.4, -2.43, 25.6], [-10.51, -1.21, 26.32], [-8.4, -2.43, 28.19], [-10.5, -1.21, 28.9], [-0.01, 7.24, 30.79], [-8.35, -2.46, 32.68], [-0.05, 1.48, 33.68], [-0.0, 4.85, 6.68], [-2.1, 6.06, 7.03], [-2.1, 3.64, 9.13], [0.0, 4.85, 11.1], [-2.1, 6.07, 11.82], [0.0, 4.85, 13.69], [-2.1, 6.07, 14.41], [-2.1, 3.64, 16.38], [0.0, 4.85, 18.35], [-2.1, 6.07, 19.07], [0.0, 4.85, 20.94], [-2.1, 6.07, 21.66], [-2.1, 3.64, 23.63], [0.0, 4.85, 25.6], [-2.1, 6.07, 26.32], [0.0, 4.85, 28.19], [-2.12, 6.08, 28.88], [-2.08, 3.73, 30.86], [-10.51, 1.2, 32.96], [-1.69, 3.19, 34.43], [-5.99, 2.06, 47.14], [-7.73, 0.2, 47.14], [-8.61, 2.96, 47.14], [-0.68, 5.64, 45.56], [-9.54, 0.27, 45.55], [-6.86, 1.14, 44.76], [-9.47, 2.06, 43.78], [-7.76, 3.85, 43.79], [-8.61, -0.69, 42.88], [-7.74, 2.05, 41.94], [-9.49, 3.87, 41.93], [-10.37, 1.13, 41.0], [-6.01, 2.02, 40.07], [-7.71, 0.22, 40.04], [-8.59, 2.89, 39.07], [-0.79, 5.73, 38.22], [-9.43, 0.22, 38.2], [-6.39, 1.33, 36.79], [-9.47, 2.0, 36.55], [-7.86, 3.92, 36.57], [-8.64, -0.12, 34.87], [-2.49, 5.7, 47.14], [-4.23, 3.84, 47.14], [-5.11, -0.67, 47.14], [-7.68, -1.64, 45.56], [-6.04, 3.91, 45.55], [-3.36, 4.78, 44.76], [-5.97, -1.58, 43.78], [-4.26, 0.21, 43.79], [-5.11, 2.95, 42.88], [-4.23, 5.68, 41.94], [-5.99, 0.23, 41.93], [-6.86, 4.77, 41.0], [-2.49, 5.67, 40.06], [-4.22, 3.88, 40.07], [-5.08, -0.74, 39.11], [-7.83, -1.52, 38.23], [-5.95, 3.85, 38.22], [-3.58, 4.53, 36.88], [-6.17, -1.52, 36.52], [-4.05, 0.19, 36.48], [-6.28, 3.94, 34.51], [-9.49, -1.58, 47.14], [-0.73, 0.2, 47.14], [-1.61, 2.96, 47.14], [-4.18, 2.0, 45.56], [-2.54, 0.27, 45.55], [-10.37, -2.5, 44.76], [-2.47, 2.06, 43.78], [-0.76, 3.85, 43.79], [-1.61, 6.59, 42.88], [-0.73, 2.05, 41.94], [-2.49, 3.87, 41.93], [-3.36, 1.13, 41.0], [-9.5, -1.63, 40.07], [-0.71, 0.24, 40.08], [-1.56, 2.99, 39.09], [-4.21, 2.03, 38.36], [-2.43, 0.17, 38.27], [-10.47, -2.5, 36.97], [-2.58, 2.03, 36.47], [-0.79, 3.99, 36.54], [-1.9, 6.43, 34.68]], "largest_force_eV_per_A": 0.038}, "notes_on_the_results": {"warnings": ["The interface has rearranged, moving an atom of Zn in SrZn₂As₂ by 3.0 Å and an atom of La in LaNi₂ by 1.8 Å. The work includes that, and another search could end elsewhere."]}, "run_times": ["structure search with the learned potential PET-MAD and D3 (163 atoms): 411 s on 16 vCPUs (AMD EPYC).", "r²SCAN+rVV10 potentials and edges of a bulk crystal in our DFT code (5 atoms): 5 s on 16 vCPUs (AMD EPYC).", "HSE06 band edges of a bulk crystal in our DFT code (5 atoms): 7 s on 16 vCPUs (AMD EPYC).", "r²SCAN+rVV10 relaxation of a slab in our DFT code, 7 runs (63 to 163 atoms): 40 to 1,122 s each on 16 vCPUs (AMD EPYC).", "r²SCAN+rVV10 single point of a slab in our DFT code, 3 runs (163 atoms): 449 to 639 s each on 60 vCPUs (AMD EPYC).", "r²SCAN+rVV10 single point of a slab in our DFT code, 4 runs (63 to 100 atoms): 65 to 285 s each on 16 vCPUs (AMD EPYC, Intel Xeon)."]}